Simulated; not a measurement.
{"formula": "Li3MgHg2", "space_group": "P-3m1", "property": "plasma frequency and Fermi velocity", "method": {"name": "r²SCAN", "program": "The DFT code and BoltzTraP2 26.3.1", "known_error": "In our tests on 28 metals, its plasma frequencies missed the measured ones by 13% in the median and were mostly too high, most of all in the magnets Fe and FeSn, at 1.7 and 2.6 times the measured."}, "notes": ["BoltzTraP2 interpolated the bands from 210 irreducible k-points. The sums over the Fermi surface are at 300 K, without spin–orbit coupling. The plasma frequency is Drude's, unscreened. All electrons are taken to have one mean free path λ, which isn't calculated. Correlations that make electrons heavier are left out."], "structure": {"cell": {"a": 4.641, "c": 5.861}, "sites": [["Li", "1a", 0, 0, 0], ["Li", "2d", "1/3", "2/3", 0.1885], ["Mg", "1b", 0, 0, 0.5], ["Hg", "2d", "1/3", "2/3", 0.7069]], "relaxed_in": "r²SCAN", "starting_structure": "a guess, made by putting other elements into another crystal's structure, and relaxing or resizing it with learned potentials"}, "values": {"plasma_frequency_eV": 6.28, "rms_fermi_velocity_1e5_m_per_s": 9.59, "resistivity_times_mean_free_path_1e-16_ohm_m2": 12.4, "lowest_plasma_frequency_eV": 5.17, "highest_plasma_frequency_eV": 6.77, "resistivity_times_mean_free_path_along_best_axis_1e-16_ohm_m2": 11.0, "resistivity_times_mean_free_path_along_worst_axis_1e-16_ohm_m2": 16.8}, "ground_state": {"method": "r²SCAN", "program": "dft", "energy_above_hull_meV_per_atom": 0, "magnetic_order": "none"}, "notes_on_the_results": {"notes": ["The plasma frequency is 6.77 eV in the ab plane and 5.17 along c, with a root mean square of 6.28. On their own k-mesh, these sums have 0.30 states per eV and atom at the Fermi level.", "The resistivity times λ is 11.0 × 10⁻¹⁶ Ω m² in the ab plane and 16.8 along c, with a harmonic mean of 12.4."]}, "run_times": {"this_property": ["r²SCAN single point with band energies, 2 runs (6 atoms, 525 k-points): 10 s (bands at 94 k-points) and 12 s (bands at 210 k-points) on 4 vCPUs (Intel Xeon).", "r²SCAN single point with band energies (6 atoms, 525 k-points, bands at 320 k-points): 10 s on 16 vCPUs (Intel Xeon).", "BoltzTraP2, band interpolation and Boltzmann transport, 2 runs (6 atoms, 4 bands): 15 s (94 irreducible k-points) and 18 s (210 irreducible k-points) on 4 vCPUs (Intel Xeon).", "Together these used 6.3 vCPU-minutes."]}}